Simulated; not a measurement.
{"series": "Ordered monolayers: R–NH₂ → RNH₂*; bare TiN(100); 3.20 molecules per nm²", "what_changes": "the tail", "about": "These values are gathered from the members' own records, and the series may have further members that aren't given here. A pair of members is compared in the methods that have both. The methods disagree on it if two put it in opposite orders, each by more than any stated margin, and it's otherwise too close to tell if one is within that margin. Signs are counted likewise. A percentage is null where the mean size is within the margin. Agreement between methods doesn't show that they're right.", "quantities": [{"quantity": "the energy of the equation, per molecule, in eV", "methods_and_checks": ["Plane-wave PAW DFT in VASP 6.6.1, at 0 K with no vibrations. rev-vdW-DF2 relaxed the structures, and r²SCAN+rVV10, optB88-vdW and BEEF-vdW are single points on those. These calculations missed our marks against measured monolayers, as their changes of work function are off by 69 to 87%, mostly too negative, and their energies are unchecked. A second, harder search of 55 random layers found a packing over 0.1 eV lower for 3 of them, by up to 0.3 eV (16%). It moved their changes of work function, which depend strongly on the packing, by about 0.14 eV (12%) on average, and by up to 1.6 eV."], "members": [{"member": "R = butyl", "rev-vdW-DF2": -1.2, "r²SCAN+rVV10": -1.31, "optB88-vdW": -1.37, "BEEF-vdW": -0.84}, {"member": "R = phenyl", "rev-vdW-DF2": -1.19, "r²SCAN+rVV10": -1.33, "optB88-vdW": -1.37, "BEEF-vdW": -0.82}, {"member": "R = octyl", "rev-vdW-DF2": -1.5, "r²SCAN+rVV10": -1.61, "optB88-vdW": -1.81, "BEEF-vdW": -1.1}, {"member": "R = 1H,1H,2H,2H-perfluorodecyl", "rev-vdW-DF2": -1.6, "r²SCAN+rVV10": -1.84, "optB88-vdW": -2.09, "BEEF-vdW": -1.51}, {"member": "R = dodecyl", "rev-vdW-DF2": -1.82, "r²SCAN+rVV10": -1.97, "optB88-vdW": -2.27, "BEEF-vdW": -1.31}, {"member": "R = octadecyl", "rev-vdW-DF2": -2.35, "r²SCAN+rVV10": -2.51, "optB88-vdW": -3.0, "BEEF-vdW": -1.69}], "agreement": {"margin": 0.1, "all methods": {"on_each_member's_sign": {"agree": 6, "disagree": 0}, "on_each_pair's_order": {"agree": 12, "disagree": 1, "too_close_to_tell": 2}}, "r²SCAN+rVV10 against rev-vdW-DF2": {"on_each_member's_sign": {"agree": 6, "disagree": 0}, "on_each_pair's_order": {"agree": 13, "disagree": 0, "too_close_to_tell": 2}, "mean_difference": -0.152, "mean_absolute_difference_as_percent_of_the_mean_size": 9.4, "mean_absolute_difference_in_changes_between_members_as_percent_of_their_mean_size": 10.4}, "optB88-vdW against rev-vdW-DF2": {"on_each_member's_sign": {"agree": 6, "disagree": 0}, "on_each_pair's_order": {"agree": 13, "disagree": 0, "too_close_to_tell": 2}, "mean_difference": -0.375, "mean_absolute_difference_as_percent_of_the_mean_size": 23.3, "mean_absolute_difference_in_changes_between_members_as_percent_of_their_mean_size": 44.7}, "BEEF-vdW against rev-vdW-DF2": {"on_each_member's_sign": {"agree": 6, "disagree": 0}, "on_each_pair's_order": {"agree": 12, "disagree": 1, "too_close_to_tell": 2}, "mean_difference": 0.398, "mean_absolute_difference_as_percent_of_the_mean_size": 24.7, "mean_absolute_difference_in_changes_between_members_as_percent_of_their_mean_size": 42.9}}}, {"quantity": "the change of work function, in eV"}]}